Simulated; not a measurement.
{"formula": "Ca5CrN5", "space_group": "C2/m", "property": "effective masses", "method": {"name": "r²SCAN without spin–orbit coupling or phonons, as the bare bands' conductivity masses, averaged over each edge's carriers at 300 K", "program": "The DFT code and BoltzTraP2 26.3.1", "known_error": "We have no test on the edges of a gap that may lie between d levels, whose masses depend strongly on the functional."}, "notes": ["A carrier's mass is the harmonic mean over directions.", "The distance to the next band is the least at one k-point, among the states within 0.1 eV of the edge.", "Coordinates of k are in the reciprocal axes of the conventional cell."], "caution": "Some of these results are doubtful; see the notes after them.", "values": {"electron_mass_mₑ": 0.78, "electron_masses_by_direction_mₑ": {"along b": 0.48, "at 3° from the normal to the ab plane": 0.91, "at 3° from a": 1.5}, "electron_density_of_states_mass_mₑ": 1.3, "effective_density_of_conduction_states_at_300_K_per_cm3": 3.8e+19, "conduction_bottom_at": "near k = (0, 0.58, 0)", "distance_to_the_next_conduction_band_eV": 0.52, "hole_mass_mₑ": 1.7, "hole_masses_by_direction_mₑ": {"along b": 1.3, "at 2° from a": 1.6, "at 2° from the normal to the ab plane": 2.9}, "hole_density_of_states_mass_mₑ": 4.8, "effective_density_of_valence_states_at_300_K_per_cm3": 2.7e+20, "valence_top_at": "zone-boundary point k = (0.5, 0.5, −0.5)", "distance_to_the_next_valence_band_eV": 0.91}, "structure": {"cell": {"a": 9.488, "b": 10.662, "c": 8.393, "beta": 110.95}, "sites": [["Ca", "4i", 0.0768, 0, 0.1954], ["Ca", "4i", 0.3351, 0, 0.0071], ["Ca", "4i", 0.3923, 0, 0.6109], ["Ca", "8j", 0.1724, 0.2722, 0.7578], ["Cr", "4g", 0, 0.2436, 0], ["N", "4i", 0.3399, 0, 0.315], ["N", "8j", 0.0745, 0.3372, 0.1796], ["N", "8j", 0.1365, 0.1455, 0.9791]], "relaxed_in": "r²SCAN", "starting_structure": "a guess, made by putting other elements into another crystal's structure, and relaxing or resizing it with learned potentials"}, "ground_state": {"method": "r²SCAN", "program": "dft", "energy_above_hull_meV_per_atom": 24, "magnetic_order": "none"}, "notes_on_the_results": {"notes": ["The gap of these bands, 0.32 eV, is well under HSE06's with spin–orbit coupling, 0.59, but HSE06 can overstate the gaps of such compounds, so either may be the nearer.", "The remaining notes are on the crystal's structure and ground state.", "Another structure of this formula, one built by analogy with a form of Ca₅VN₅, in space group Pbcm, lies 15 meV per atom below the crystal.", "In r²SCAN, a gap as narrow as this crystal's is often half the real one, or less."]}, "run_times": {"this_property": ["r²SCAN single point with band energies, 7 runs (22 atoms, 63 k-points): from 8 s (bands at 2 k-points) to 53 s (bands at 320 k-points) on 16 vCPUs (AMD EPYC), summing to 2.8 min.", "BoltzTraP2, band interpolation and Boltzmann transport (22 atoms, 3 bands, 570 irreducible k-points): 16 s on 4 vCPUs (AMD EPYC).", "Together these used 46 vCPU-minutes."]}}